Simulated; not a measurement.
{"material": "Im-3m Nb(100) on R-3m BaTiF₆(10-10)", "family": "metals on semiconductors and insulators", "design": {"substrate": "BaTiF6", "film": "Nb", "fit": 1}, "method": "One abrupt interface between two stoichiometric slabs in vacuum, at 0 K, with the film strained to the substrate. Indices are on the axes of each space group's standard setting. Each crystal was relaxed beforehand in r²SCAN+rVV10 in VASP. The learned potential PET-MAD ranked its faces and endings, and with D3 chose the arrangement, and but for magnetic metals and some other magnets set the film's thinning and inner displacements and each slab's far face, which DFT holds as they are. r²SCAN+rVV10 in our DFT code (PAW, 480 eV, dipole correction) relaxed up to 6 Å on each side of the interface, and the same atoms of each slab alone, for up to three pairs of endings. The values are those of the pair with the highest work of separation less the cost of its two cuts, which is the potential's less what the bare slabs gain in DFT. Band edges are those of the unstrained bulk crystals in HSE06, plus any spin–orbit shift from r²SCAN in VASP, lined up by the atoms' potentials in each slab's middle, and followed to the interface along any field there.", "check_against_measurements": {"summary": "The barriers were compared with published measurements on 249 pairs, whatever face was measured and with a pair's two barriers related by its measured gap, and were 0.45 eV off for electrons and 0.53 for holes (root mean square), with the largest misses on wide gaps. Their differences between two substrates under one metal beat predicting none, though for electrons only narrowly without the gaps of over 5 eV, but those between two metals on one substrate didn't: they were 0.44 eV off against 0.38, though 70% of those measured at 0.2 eV or more had the right sign. The works were compared with those of 62 pairs, mostly from liquid drops on ceramics or glass and then raised by 28% (the median by which the solid metals' calculated surface energies exceed their liquids' measured surface tensions), and were 0.76 J/m² too high on average, most of all on nitrides, SiC and diamond, and their differences were worse than predicting none (1.04 against 0.54 J/m²). The dipole is unchecked. Where two metals' barriers were calculated to differ by 0.65 eV or more, the measured difference was typically a third of that, so a ranking of metals is the calculation's, and may not hold in real contacts. The 25 electron barriers that were calculated at 0.6 eV or less, with 1.5 eV or more for holes, were 0.5 eV too low on average. About a fifth of the library was added after this comparison: most of its magnets, ordered alloys and semimetals, every crystal of over 24 atoms, and those with Pr, Nd or a noble gas. Eleven electron barriers with those metals, seven of them Cr's, were then 0.77 eV off, or 0.43 without Cr on BN, which was 2.2 eV too low. Three more were stopped unfinished.", "properties": {"electron barrier": {"bar": "missed, with an error in a change of substrate of 0.63 eV, against a bar of 0.40 and 1.31 for predicting no change", "least_change_taken_as_resolved": "0.65 eV"}, "hole barrier": {"bar": "missed, with an error in a change of substrate of 0.80 eV, against a bar of 0.40 and 1.71 for predicting no change", "least_change_taken_as_resolved": "0.8 eV"}}, "failed": {"a barrier's change between two metals on one substrate": "an error of 0.44 eV, against a bar of 0.40 and 0.38 for predicting no change", "work of separation": "an error in a change of 1.04 J/m², against a bar of 0.45 and 0.54 for predicting no change"}}, "known_limit": "Against measurements of liquid metals on crystals with a gap, this method's works of separation did worse than predicting no change. They are those of ideal, clean faces, and can be many times the measured ones, above all on diamond, SiC and nitrides.", "warnings": ["Nothing tests how far the two crystals would react in time, or whether this interface could be grown. Other faces, endings or oxygen contents can give very different values."], "caution": "Some of these results are doubtful; see the notes after them.", "substrate": {"formula": "BaTiF6", "space_group": "R-3m", "lattice_lengths_A": [7.346, 7.346, 7.177], "face": "(10-10)", "cells_in_the_ending": 1, "outer_planes_before_relaxing": "F, F₂ at 0.7 Å, BaTi at 1.5 Å, F₃ at 2.2 Å (the cut goes through a plane of F₃, and leaves it partly filled, with F)", "on_the_relaxed_bare_face": "each element's outermost atom lies at a depth of 0.0 Å for F, 1.3 Å for Ti and 1.6 Å for Ba", "hse06_gap_eV": 6.64, "r2scan_rvv10_gap_without_spin_orbit_coupling_eV": 4.98, "spin_orbit_coupling_included": true, "bare_ionisation_energy_eV": 10.59, "bare_electron_affinity_eV": 3.95}, "film": {"formula": "Nb", "space_group": "Im-3m", "lattice_lengths_A": [3.294, 3.294, 3.294], "face": "(100)", "cells_in_the_ending": 1, "outer_planes_before_relaxing": "Nb, Nb at 1.6 Å", "note": "The lattice lengths are the unstrained crystal's, and the bare levels the strained film's.", "bare_work_function_eV": 3.75}, "fit": "5 cells of Nb(100) on 1 of BaTiF₆(10-10), with [012] along [0001], in 52.7 Å² and 107 atoms; the film is strained by −0.3% and −2.6% in the plane and +1.9% along its normal", "values": {"electron_barrier_eV": 0.53, "hole_barrier_eV": 6.11, "work_of_separation_J_per_m2": 0.84, "shortest_distance_across_A": 2.12, "interface_dipole_eV": -0.73}, "standard_errors": {"electron_barrier_eV": 0.2, "hole_barrier_eV": 0.2, "interface_dipole_eV": 0.2}, "definitions": {"electron_barrier_eV": "The substrate's conduction edge less the Fermi level.", "hole_barrier_eV": "The Fermi level less the substrate's valence edge.", "work_of_separation_J_per_m2": "The energy to part the interface into two relaxed slabs, with the film still strained.", "shortest_distance_across_A": "The shortest distance between an atom of the substrate and one of the film.", "interface_dipole_eV": "How far joining raises the film's levels against the substrate's, from where a common vacuum level puts them.", "standard_errors": "Rough allowances for tied endings, a field in a slab, charge in r²SCAN's bands or a semimetal's gap on the k-mesh. They aren't statistical, and leave out the method's own error."}, "search": ["the learned potential PET-MAD, with D3's dispersion, relaxed 32 placings, and has a work of separation of 1.06 J/m² for this one", "BaTiF₆ ends, before relaxing and in one cell of its face, in F, F₂ at 0.7 Å, BaTi at 1.5 Å, F₃ at 2.2 Å (the cut goes through a plane of F₃, and leaves it partly filled, with F)"], "other_endings": [], "bonding": "shortest distance across 2.12 Å (Nb–F, the film's atom first); contacts within 1.17 times their covalent radii and 0.7 Å of both atoms' shortest: Nb–F 5.7 per nm² at 2.12–2.21 Å", "structure": {"cell_A": [[7.177, 0.0, 0.0], [0.0, 7.346, 0.0], [0.0, 0.0, 44.8]], "symbols": "F F F Ba Ti F F F F F F Ba Ti F F F F F F Ba Ti F F F F F F Ba Ti F F F F F F Ba Ti F F F F F F Ba Ti F F F F F F Ba Ti F F F F F F Ba Ti F F F F F F Ba Ti F F F Nb Nb Nb Nb Nb Nb Nb Nb Nb Nb Nb Nb Nb Nb Nb Nb Nb Nb Nb Nb Nb Nb Nb Nb Nb Nb Nb Nb Nb Nb Nb Nb Nb Nb Nb", "substrate_atoms": 72, "positions_from_the_learned_potential_A": [[4.72, 0.0, 6.54], [7.17, 1.25, 7.2], [0.01, 6.11, 7.2], [2.39, 0.0, 8.15], [6.0, 0.0, 7.87], [7.14, 3.68, 8.71], [4.88, 6.01, 8.69], [4.88, 1.34, 8.69], [2.31, 4.94, 9.24], [2.31, 2.41, 9.24], [7.06, 0.0, 9.47], [4.8, 3.68, 10.12], [1.18, 3.68, 10.06], [2.44, 0.0, 10.79], [0.13, 2.38, 10.9], [0.13, 4.97, 10.9], [4.7, 1.29, 11.51], [4.7, 6.06, 11.51], [2.38, 3.68, 11.52], [7.16, 0.0, 12.2], [3.59, 7.35, 12.29], [4.85, 3.67, 12.89], [2.46, 6.05, 13.01], [2.46, 1.29, 13.01], [7.11, 4.97, 13.64], [7.11, 2.38, 13.64], [4.72, 7.35, 13.76], [2.39, 3.67, 14.39], [5.98, 3.67, 14.39], [0.07, 7.35, 15.02], [4.85, 2.38, 15.14], [4.85, 4.97, 15.14], [2.33, 1.29, 15.76], [2.33, 6.05, 15.76], [7.11, 3.67, 15.88], [4.78, 7.35, 16.51], [1.2, 7.35, 16.51], [2.46, 3.67, 17.14], [0.07, 6.05, 17.26], [0.07, 1.29, 17.26], [4.72, 4.97, 17.88], [4.72, 2.38, 17.88], [2.33, 7.35, 18.0], [0.0, 3.67, 18.63], [3.59, 3.67, 18.63], [4.85, 7.35, 19.26], [2.46, 2.38, 19.38], [2.46, 4.97, 19.38], [7.11, 1.29, 20.0], [7.11, 6.05, 20.0], [4.72, 3.67, 20.12], [2.4, 7.33, 20.63], [5.99, 7.34, 20.7], [0.06, 3.72, 21.6], [4.89, 6.07, 21.54], [4.9, 1.26, 21.59], [2.36, 4.92, 22.17], [2.23, 2.27, 22.27], [0.02, 7.34, 22.19], [4.79, 3.67, 22.78], [1.28, 3.68, 23.02], [2.47, 7.14, 23.86], [0.04, 2.49, 23.88], [0.24, 4.99, 23.9], [4.6, 1.39, 24.6], [4.84, 6.01, 24.35], [2.51, 3.63, 24.4], [0.02, 0.08, 24.73], [3.71, 7.21, 25.25], [3.04, 5.75, 26.34], [2.32, 0.86, 26.31], [5.22, 7.26, 26.56], [5.95, 6.83, 38.26], [0.93, 6.1, 36.74], [1.65, 0.96, 35.07], [0.93, 6.1, 33.38], [1.66, 0.93, 31.71], [0.96, 6.08, 30.01], [1.62, 0.96, 28.38], [0.21, 3.89, 38.26], [2.37, 3.16, 36.74], [3.09, 5.37, 35.07], [2.37, 3.16, 33.38], [3.08, 5.38, 31.69], [2.35, 3.13, 30.08], [3.01, 5.25, 28.4], [3.08, 5.36, 38.26], [5.24, 4.63, 36.74], [5.96, 6.83, 35.07], [5.24, 4.63, 33.38], [5.94, 6.84, 31.68], [5.25, 4.67, 29.99], [6.05, 6.97, 28.5], [4.52, 2.42, 38.26], [6.67, 1.69, 36.74], [0.21, 3.9, 35.07], [6.67, 1.69, 33.38], [0.2, 3.89, 31.72], [6.64, 1.73, 30.05], [0.29, 3.83, 28.52], [1.65, 0.95, 38.26], [3.8, 0.22, 36.74], [4.52, 2.43, 35.07], [3.8, 0.22, 33.38], [4.51, 2.44, 31.71], [3.79, 0.22, 29.96], [4.45, 2.59, 28.55]], "relaxed_positions_A": [[4.72, 0.0, 6.54], [7.17, 1.25, 7.2], [0.01, 6.11, 7.2], [2.39, 0.0, 8.15], [6.0, 0.0, 7.87], [7.14, 3.68, 8.71], [4.88, 6.01, 8.69], [4.88, 1.34, 8.69], [2.31, 4.94, 9.24], [2.31, 2.41, 9.24], [7.06, 0.0, 9.47], [4.8, 3.68, 10.12], [1.18, 3.68, 10.06], [2.44, 0.0, 10.79], [0.13, 2.38, 10.9], [0.13, 4.97, 10.9], [4.7, 1.29, 11.51], [4.7, 6.06, 11.51], [2.38, 3.68, 11.52], [7.16, 0.0, 12.2], [3.59, 7.35, 12.29], [4.85, 3.67, 12.89], [2.46, 6.05, 13.01], [2.46, 1.29, 13.01], [7.11, 4.97, 13.64], [7.11, 2.38, 13.64], [4.72, 7.35, 13.76], [2.39, 3.67, 14.39], [5.98, 3.67, 14.39], [0.07, 7.35, 15.02], [4.85, 2.38, 15.14], [4.85, 4.97, 15.14], [2.33, 1.29, 15.76], [2.33, 6.05, 15.76], [7.11, 3.67, 15.88], [4.78, 7.35, 16.51], [1.2, 7.35, 16.51], [2.46, 3.67, 17.14], [0.07, 6.05, 17.26], [0.07, 1.29, 17.26], [4.72, 4.97, 17.88], [4.72, 2.38, 17.88], [2.33, 7.35, 18.0], [0.0, 3.67, 18.63], [3.59, 3.67, 18.63], [4.85, 7.35, 19.26], [2.46, 2.38, 19.38], [2.46, 4.97, 19.38], [7.11, 1.29, 20.0], [7.11, 6.05, 20.0], [4.72, 3.67, 20.12], [2.4, 7.33, 20.74], [5.98, 7.35, 20.72], [0.03, 3.69, 21.52], [4.86, 6.06, 21.53], [4.88, 1.28, 21.57], [2.32, 4.94, 22.14], [2.26, 2.3, 22.2], [0.01, 7.34, 22.21], [4.77, 3.69, 22.81], [1.23, 3.67, 22.98], [2.37, 7.21, 23.74], [0.01, 2.44, 23.81], [0.12, 4.97, 23.82], [4.51, 1.44, 24.43], [4.77, 6.06, 24.32], [2.43, 3.65, 24.38], [-0.05, 0.05, 24.75], [3.61, 7.31, 25.14], [2.93, 5.85, 26.24], [2.21, 0.96, 26.21], [5.06, 7.48, 26.5], [5.83, 6.79, 38.22], [0.81, 6.06, 36.71], [1.53, 0.92, 35.03], [0.81, 6.06, 33.34], [1.5, 1.0, 31.65], [0.8, 6.22, 30.09], [1.6, 0.95, 28.33], [0.09, 3.85, 38.22], [2.24, 3.12, 36.71], [2.96, 5.32, 35.03], [2.24, 3.12, 33.34], [2.94, 5.39, 31.67], [2.18, 3.23, 29.94], [2.8, 5.5, 28.34], [2.96, 5.32, 38.22], [5.12, 4.59, 36.71], [5.83, 6.79, 35.03], [5.12, 4.59, 33.34], [5.81, 6.89, 31.66], [5.05, 4.78, 30.03], [5.92, 7.13, 28.4], [4.4, 2.38, 38.22], [6.55, 1.65, 36.71], [0.09, 3.86, 35.03], [6.55, 1.65, 33.34], [0.07, 3.92, 31.64], [6.56, 1.85, 29.94], [-0.06, 4.39, 28.46], [1.53, 0.91, 38.22], [3.68, 0.18, 36.71], [4.4, 2.39, 35.03], [3.68, 0.18, 33.34], [4.38, 2.45, 31.65], [3.67, 0.29, 29.97], [4.34, 2.64, 28.59]], "largest_force_eV_per_A": 0.036}, "notes_on_the_results": {"warnings": ["BaTiF₆'s bare levels, and so the dipole, are those of its partly filled plane, and may be far from a real surface's. So may the line-up, where the crystals hardly bond.", "The Fermi level has reached r²SCAN's own conduction band, whose carriers hold it back, so the barriers are less sure. The edges are read just behind the relaxed atoms."]}, "run_times": ["structure search with the learned potential PET-MAD and D3 (107 atoms): 244 s on 16 vCPUs (AMD EPYC).", "r²SCAN+rVV10 potentials and edges of a bulk crystal in our DFT code (8 atoms): 5 s on 16 vCPUs (AMD EPYC).", "HSE06 band edges of a bulk crystal in our DFT code (8 atoms): 7 s on 16 vCPUs (AMD EPYC).", "r²SCAN+rVV10 relaxation of a slab in our DFT code, 4 runs (35 to 107 atoms): 22 to 652 s each on 16 vCPUs (AMD EPYC, Intel Xeon).", "r²SCAN+rVV10 single point of a slab in our DFT code, 3 runs (35 to 107 atoms): 27 to 346 s each on 16 vCPUs (Intel Xeon)."]}